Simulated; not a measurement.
{"material": "amorphous Si₃₉Y₃₈La₂₃ oxynitride with 18% N", "family": "silicate, aluminate and oxynitride glasses", "design": {"Al": 0, "Mg": 0, "Sr": 0, "La": 23, "Y": 38, "Sc": 0, "Ta": 0, "Ti": 0, "nitrogen": 18}, "nominal_atomic_percent": {"Si": 15.26, "Y": 14.87, "La": 9.0, "O": 49.91, "N": 10.96}, "method": "One small cell of this glass, which a learned potential quenched from the melt. r²SCAN in the DFT code relaxed the atoms without spin, in a cell whose volume the potential had set, and HSE06 was run on the result. A gap lies between a cell's highest filled and lowest empty levels at Γ, so tail and defect states count. The formation energy is from the elements' crystals and O₂ and N₂ molecules, with no correction. The quench is many orders of magnitude faster than any real melt's, and the glass has no hydrogen or pores, so a deposited film may be denser or lighter. This composition may crystallise, unmix or lose nitrogen when it is really melted.", "check_against_measurements": "None of these values has been checked against measurements.", "atoms_in_the_cell": {"La": 7, "N": 9, "O": 41, "Si": 13, "Y": 12}, "shows_crystalline_order": false, "formation_energy_ev_per_atom": -3.082, "r2scan_gap_ev": 3.118, "hse06_gap_ev": 4.154, "relaxation": {"converged": true, "steps": 7, "energy_change_ev": -0.154, "largest_force_left_ev_per_angstrom": 0.031}, "structure_from_the_learned_potential": {"cubic_cell_side_angstrom": 10.481, "positions_angstrom": {"La": [[10.461, 5.768, 7.99], [5.873, 6.339, 1.977], [9.18, 3.068, 3.176], [1.578, 5.496, 1.694], [1.205, 0.987, 1.185], [2.302, 1.964, 5.045], [0.054, 0.051, 8.251]], "N": [[4.822, 2.499, 0.873], [3.889, 1.943, 3.514], [7.481, 9.783, 9.936], [2.609, 1.118, 9.704], [4.529, 5.03, 8.645], [4.378, 9.317, 4.164], [10.46, 5.463, 3.601], [3.862, 2.452, 7.56], [4.72, 10.317, 8.571]], "O": [[5.714, 6.848, 4.45], [9.097, 0.019, 1.528], [9.53, 8.36, 8.578], [6.935, 2.631, 2.645], [2.485, 3.315, 1.477], [6.314, 1.42, 5.938], [8.553, 1.051, 7.151], [1.655, 9.197, 3.95], [2.148, 4.26, 4.387], [6.465, 3.352, 7.961], [0.476, 1.365, 3.556], [10.26, 3.643, 1.193], [4.103, 7.646, 6.29], [1.622, 6.428, 5.704], [6.513, 9.035, 5.783], [7.38, 1.825, 0.198], [0.92, 9.26, 10.432], [7.849, 5.565, 3.205], [2.832, 7.087, 0.058], [1.158, 4.152, 9.512], [4.373, 4.639, 2.714], [6.376, 10.435, 1.827], [8.302, 0.8, 4.404], [3.013, 9.749, 1.796], [10.256, 1.824, 9.799], [8.187, 3.216, 5.373], [5.112, 4.489, 5.967], [8.741, 7.081, 5.039], [3.151, 7.194, 2.981], [10.293, 9.361, 6.052], [6.717, 4.45, 0.703], [6.412, 7.619, 8.407], [8.164, 5.942, 7.293], [0.342, 6.753, 10.39], [7.497, 7.106, 0.196], [2.301, 0.253, 7.035], [9.1, 4.286, 9.301], [1.864, 7.852, 8.302], [9.423, 7.852, 2.625], [0.214, 4.272, 6.18], [5.2, 8.235, 0.142]], "Si": [[3.408, 0.863, 8.19], [0.876, 5.13, 4.994], [10.239, 3.428, 10.056], [4.925, 3.813, 7.476], [6.646, 8.307, 9.869], [3.079, 8.85, 3.159], [3.943, 3.071, 2.274], [9.146, 6.539, 3.565], [1.532, 7.819, 9.931], [5.225, 8.284, 5.202], [7.923, 1.648, 5.755], [6.443, 2.9, 1.112], [7.63, 0.293, 0.836]], "Y": [[9.93, 9.826, 3.919], [4.481, 10.46, 0.366], [7.084, 5.189, 9.107], [7.245, 5.2, 5.467], [4.167, 7.27, 8.627], [3.224, 3.333, 9.732], [8.231, 8.199, 6.849], [5.77, 0.727, 3.875], [9.338, 8.367, 0.419], [1.957, 8.621, 6.092], [3.746, 5.746, 4.736], [6.489, 1.108, 8.178]]}}, "structure_relaxed_by_dft": {"cubic_cell_side_angstrom": 10.481, "positions_angstrom": {"La": [[10.478, 5.738, 7.974], [5.876, 6.357, 1.974], [9.197, 3.031, 3.198], [1.605, 5.487, 1.71], [1.221, 1.005, 1.16], [2.311, 1.994, 5.105], [0.074, 0.033, 8.238]], "N": [[4.808, 2.467, 0.899], [3.929, 2.004, 3.58], [7.475, 9.773, 9.935], [2.592, 1.151, 9.714], [4.542, 5.061, 8.622], [4.333, 9.337, 4.191], [10.466, 5.48, 3.58], [3.827, 2.492, 7.573], [4.718, 10.373, 8.583]], "O": [[5.709, 6.865, 4.426], [9.101, 0.048, 1.505], [9.526, 8.341, 8.568], [6.941, 2.61, 2.647], [2.455, 3.284, 1.512], [6.32, 1.419, 5.961], [8.571, 0.998, 7.13], [1.62, 9.153, 3.938], [2.157, 4.289, 4.333], [6.44, 3.343, 8.004], [0.489, 1.364, 3.574], [10.247, 3.57, 1.191], [4.127, 7.626, 6.287], [1.643, 6.427, 5.688], [6.511, 9.044, 5.765], [7.331, 1.813, 0.184], [0.921, 9.248, 10.408], [7.855, 5.568, 3.204], [2.835, 7.086, 0.041], [1.144, 4.151, 9.525], [4.344, 4.669, 2.647], [6.383, 10.429, 1.843], [8.303, 0.798, 4.411], [2.991, 9.758, 1.805], [10.213, 1.829, 9.741], [8.217, 3.195, 5.405], [5.146, 4.484, 5.973], [8.769, 7.067, 5.051], [3.141, 7.199, 2.985], [10.325, 9.364, 6.048], [6.674, 4.436, 0.699], [6.42, 7.639, 8.4], [8.151, 5.936, 7.29], [0.341, 6.753, 10.4], [7.512, 7.098, 0.18], [2.311, 0.249, 7.048], [9.093, 4.306, 9.31], [1.847, 7.839, 8.293], [9.385, 7.86, 2.619], [0.255, 4.264, 6.147], [5.219, 8.206, 0.157]], "Si": [[3.4, 0.894, 8.205], [0.894, 5.139, 4.964], [10.225, 3.418, 10.05], [4.925, 3.814, 7.481], [6.651, 8.296, 9.869], [3.056, 8.852, 3.155], [3.931, 3.067, 2.28], [9.146, 6.546, 3.563], [1.528, 7.803, 9.919], [5.222, 8.297, 5.191], [7.919, 1.63, 5.768], [6.424, 2.886, 1.129], [7.617, 0.291, 0.834]], "Y": [[9.935, 9.843, 3.929], [4.483, 10.468, 0.367], [7.066, 5.194, 9.109], [7.262, 5.172, 5.463], [4.17, 7.271, 8.622], [3.224, 3.365, 9.742], [8.222, 8.198, 6.852], [5.774, 0.733, 3.883], [9.341, 8.382, 0.398], [1.99, 8.639, 6.067], [3.76, 5.741, 4.765], [6.524, 1.103, 8.215]]}}, "run_times": ["a learned potential's quench at 7 K/ps in LAMMPS, 4 melts to a run, 4 runs (399 to 401 atoms): 3,548 to 3,659 s each on 4 vCPUs (AMD EPYC).", "a learned potential's quench of 6 small cells in LAMMPS (79 atoms): 195 s on 4 vCPUs (AMD EPYC).", "r²SCAN relaxation, 6 runs (77 to 82 atoms): 33 to 61 s each on 16 vCPUs (Intel Xeon).", "r²SCAN single point, 6 runs (77 to 82 atoms): 8 to 16 s each on 16 vCPUs (Intel Xeon).", "HSE06 single point, 6 runs (77 to 82 atoms): 29 to 32 s each on 16 vCPUs (Intel Xeon)."]}